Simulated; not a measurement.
{"material": "Cmcm TiSi₂(001) on P6₃/mmc MoSe₂(0001)", "family": "metals on semiconductors and insulators", "design": {"substrate": "MoSe2", "film": "TiSi2 Cmcm", "fit": 1}, "method": "One abrupt interface between two stoichiometric slabs in vacuum, at 0 K, with the film strained to the substrate. Indices are on the axes of each space group's standard setting. Each crystal was relaxed beforehand in r²SCAN+rVV10 in VASP. The learned potential PET-MAD ranked its faces and endings, and with D3 chose the arrangement, and but for magnetic metals and some other magnets set the film's thinning and inner displacements and each slab's far face, which DFT holds as they are. r²SCAN+rVV10 in our DFT code (PAW, 480 eV, dipole correction) relaxed up to 6 Å on each side of the interface, and the same atoms of each slab alone, for up to three pairs of endings. The values are those of the pair with the highest work of separation less the cost of its two cuts, which is the potential's less what the bare slabs gain in DFT. Band edges are those of the unstrained bulk crystals in HSE06, plus any spin–orbit shift from r²SCAN in VASP, lined up by the atoms' potentials in each slab's middle, and followed to the interface along any field there.", "check_against_measurements": {"summary": "The barriers were compared with published measurements on 249 pairs, whatever face was measured and with a pair's two barriers related by its measured gap, and were 0.45 eV off for electrons and 0.53 for holes (root mean square), with the largest misses on wide gaps. Their differences between two substrates under one metal beat predicting none, though for electrons only narrowly without the gaps of over 5 eV, but those between two metals on one substrate didn't: they were 0.44 eV off against 0.38, though 70% of those measured at 0.2 eV or more had the right sign. The works were compared with those of 62 pairs, mostly from liquid drops on ceramics or glass and then raised by 28% (the median by which the solid metals' calculated surface energies exceed their liquids' measured surface tensions), and were 0.76 J/m² too high on average, most of all on nitrides, SiC and diamond, and their differences were worse than predicting none (1.04 against 0.54 J/m²). The dipole is unchecked. Where two metals' barriers were calculated to differ by 0.65 eV or more, the measured difference was typically a third of that, so a ranking of metals is the calculation's, and may not hold in real contacts. The 25 electron barriers that were calculated at 0.6 eV or less, with 1.5 eV or more for holes, were 0.5 eV too low on average. About a fifth of the library was added after this comparison: most of its magnets, ordered alloys and semimetals, every crystal of over 24 atoms, and those with Pr, Nd or a noble gas. Eleven electron barriers with those metals, seven of them Cr's, were then 0.77 eV off, or 0.43 without Cr on BN, which was 2.2 eV too low. Three more were stopped unfinished.", "properties": {"electron barrier": {"bar": "missed, with an error in a change of substrate of 0.63 eV, against a bar of 0.40 and 1.31 for predicting no change", "least_change_taken_as_resolved": "0.65 eV"}, "hole barrier": {"bar": "missed, with an error in a change of substrate of 0.80 eV, against a bar of 0.40 and 1.71 for predicting no change", "least_change_taken_as_resolved": "0.8 eV"}}, "failed": {"a barrier's change between two metals on one substrate": "an error of 0.44 eV, against a bar of 0.40 and 0.38 for predicting no change", "work of separation": "an error in a change of 1.04 J/m², against a bar of 0.45 and 0.54 for predicting no change"}}, "known_limit": "Against measurements of liquid metals on crystals with a gap, this method's works of separation did worse than predicting no change. They are those of ideal, clean faces, and can be many times the measured ones, above all on diamond, SiC and nitrides.", "warnings": ["Nothing tests how far the two crystals would react in time, or whether this interface could be grown. Other faces, endings or oxygen contents can give very different values."], "substrate": {"formula": "MoSe2", "space_group": "P6_3/mmc", "lattice_lengths_A": [3.31, 3.31, 13.126], "face": "(0001)", "cells_in_the_ending": 1, "outer_planes_before_relaxing": "Se, Mo at 1.7 Å", "on_the_relaxed_bare_face": "each element's outermost atom lies at a depth of 0.0 Å for Se and 1.7 Å for Mo", "hse06_gap_eV": 1.4, "r2scan_rvv10_gap_without_spin_orbit_coupling_eV": 1.0, "spin_orbit_coupling_included": true, "bare_ionisation_energy_eV": 5.4, "bare_electron_affinity_eV": 4.0}, "film": {"formula": "TiSi2", "space_group": "Cmcm", "lattice_lengths_A": [3.522, 13.501, 3.563], "face": "(001)", "cells_in_the_ending": 1, "outer_planes_before_relaxing": "TiSi₂, TiSi₂ at 1.8 Å", "on_the_relaxed_bare_face": "each element's outermost atom lies at a depth of 0.0 Å for Si and 0.2 Å for Ti", "note": "The lattice lengths are the unstrained crystal's, and the bare levels the strained film's.", "bare_work_function_eV": 4.59}, "fit": "5 cells of TiSi₂(001) on 13 of MoSe₂(0001), with [3-10] along [5-4-10], in 123.3 Å² and 261 atoms; the film is strained by +4.8% and −1.0% in the plane and −1.3% along its normal", "values": {"electron_barrier_eV": 0.44, "hole_barrier_eV": 0.96, "work_of_separation_J_per_m2": 0.55, "shortest_distance_across_A": 2.7, "interface_dipole_eV": 0.15}, "standard_errors": {}, "definitions": {"electron_barrier_eV": "The substrate's conduction edge less the Fermi level.", "hole_barrier_eV": "The Fermi level less the substrate's valence edge.", "work_of_separation_J_per_m2": "The energy to part the interface into two relaxed slabs, with the film still strained.", "shortest_distance_across_A": "The shortest distance between an atom of the substrate and one of the film.", "interface_dipole_eV": "How far joining raises the film's levels against the substrate's, from where a common vacuum level puts them."}, "search": ["the learned potential PET-MAD, with D3's dispersion, relaxed 32 placings, and has a work of separation of 0.76 J/m² for this one", "MoSe₂ ends, before relaxing and in one cell of its face, in Se, Mo at 1.7 Å", "TiSi₂ ends, before relaxing and in one cell of its face, in TiSi₂, TiSi₂ at 1.8 Å"], "other_endings": [], "bonding": "shortest distance across 2.70 Å (Ti–Se, the film's atom first); contacts within 1.17 times their covalent radii and 0.7 Å of both atoms' shortest: Ti–Se 4.1 per nm² at 2.70–3.21 Å", "structure": {"cell_A": [[-1.655, 8.6, 0.0], [-13.24, -5.733, 0.0], [0.0, 0.0, 50.4]], "symbols": "Se Mo Se Se Mo Se Se Mo Se Se Mo Se Se Mo Se Se Mo Se Se Mo Se Se Mo Se Se Mo Se Se Mo Se Se Mo Se Se Mo Se Se Mo Se Se Mo Se Se Mo Se Se Mo Se Se Mo Se Se Mo Se Se Mo Se Se Mo Se Se Mo Se Se Mo Se Se Mo Se Se Mo Se Se Mo Se Se Mo Se Se Mo Se Se Mo Se Se Mo Se Se Mo Se Se Mo Se Se Mo Se Se Mo Se Se Mo Se Se Mo Se Se Mo Se Se Mo Se Se Mo Se Se Mo Se Se Mo Se Se Mo Se Se Mo Se Se Mo Se Se Mo Se Se Mo Se Se Mo Se Se Mo Se Se Mo Se Se Mo Se Se Mo Se Se Mo Se Se Mo Se Ti Si Si Ti Si Si Ti Si Si Ti Si Si Ti Si Si Ti Si Si Ti Si Si Ti Si Si Ti Si Si Ti Si Si Ti Si Si Ti Si Si Ti Si Si Ti Si Si Ti Si Si Ti Si Si Ti Si Si Ti Si Si Ti Si Si Ti Si Si Ti Si Si Ti Si Si Ti Si Si Ti Si Si Ti Si Si Ti Si Si Ti Si Si Ti Si Si Ti Si Si Ti Si Si Ti Si Si Ti Si Si Ti Si Si Ti Si Si Ti Si Si", "substrate_atoms": 156, "positions_from_the_learned_potential_A": [[-9.93, -1.91, 7.1], [-11.58, -0.96, 8.75], [-9.93, -1.91, 10.4], [-11.58, -0.96, 13.68], [-9.93, -1.91, 15.34], [-11.58, -0.96, 17.0], [-9.93, -1.91, 20.25], [-11.58, -0.96, 21.91], [-9.93, -1.91, 23.57], [-11.56, -0.93, 26.91], [-9.94, -1.9, 28.6], [-11.65, -0.94, 30.23], [-11.58, 0.96, 7.1], [-13.24, 1.91, 8.75], [-11.58, 0.95, 10.4], [-13.24, 1.91, 13.68], [-11.58, 0.96, 15.34], [-13.24, 1.91, 17.0], [-11.58, 0.96, 20.25], [-13.24, 1.91, 21.91], [-11.58, 0.96, 23.57], [-13.19, 1.95, 26.87], [-11.59, 0.98, 28.57], [-13.3, 1.91, 30.17], [-6.62, -1.91, 7.1], [-8.27, -0.96, 8.75], [-6.62, -1.91, 10.4], [-8.27, -0.96, 13.68], [-6.62, -1.91, 15.34], [-8.27, -0.96, 17.0], [-6.62, -1.91, 20.25], [-8.27, -0.96, 21.91], [-6.62, -1.91, 23.57], [-8.31, -0.97, 26.89], [-6.58, -1.9, 28.49], [-8.23, -0.96, 30.19], [-8.27, 0.96, 7.1], [-9.93, 1.91, 8.75], [-8.27, 0.95, 10.4], [-9.93, 1.91, 13.68], [-8.27, 0.96, 15.34], [-9.93, 1.91, 17.0], [-8.27, 0.96, 20.25], [-9.93, 1.91, 21.91], [-8.27, 0.96, 23.57], [-9.94, 1.94, 26.91], [-8.27, 0.95, 28.54], [-9.89, 1.94, 30.22], [-9.93, 3.82, 7.1], [-9.93, -3.82, 8.75], [-9.93, 3.82, 10.4], [-9.93, -3.82, 13.68], [-9.93, 3.82, 15.34], [-9.93, -3.82, 17.0], [-9.93, 3.82, 20.25], [-9.93, -3.82, 21.91], [-9.93, 3.82, 23.57], [-9.93, -3.8, 26.94], [-9.9, 3.85, 28.57], [-9.94, -3.82, 30.24], [-4.96, 0.96, 7.1], [-6.62, 1.91, 8.75], [-4.96, 0.95, 10.4], [-6.62, 1.91, 13.68], [-4.96, 0.96, 15.34], [-6.62, 1.91, 17.0], [-4.96, 0.96, 20.25], [-6.62, 1.91, 21.91], [-4.96, 0.96, 23.57], [-6.68, 1.88, 26.78], [-4.94, 0.95, 28.37], [-6.54, 1.9, 30.06], [-6.62, 3.82, 7.1], [-8.27, 4.78, 8.75], [-6.62, 3.82, 10.4], [-8.27, 4.78, 13.68], [-6.62, 3.82, 15.34], [-8.27, 4.78, 17.0], [-6.62, 3.82, 20.25], [-8.27, 4.78, 21.91], [-6.62, 3.82, 23.57], [-8.31, 4.79, 26.83], [-6.61, 3.8, 28.42], [-8.16, 4.81, 30.16], [-1.65, 0.96, 7.1], [-3.31, 1.91, 8.75], [-1.65, 0.95, 10.4], [-3.31, 1.91, 13.68], [-1.66, 0.96, 15.34], [-3.31, 1.91, 17.0], [-1.66, 0.96, 20.25], [-3.31, 1.91, 21.91], [-1.66, 0.96, 23.57], [-3.3, 1.9, 26.7], [-1.67, 0.95, 28.39], [-3.32, 1.94, 29.98], [-3.31, 3.82, 7.1], [-4.96, 4.78, 8.75], [-3.31, 3.82, 10.4], [-4.96, 4.78, 13.68], [-3.31, 3.82, 15.34], [-4.96, 4.78, 17.0], [-3.31, 3.82, 20.25], [-4.96, 4.78, 21.91], [-3.31, 3.82, 23.57], [-4.99, 4.74, 26.69], [-3.29, 3.82, 28.34], [-4.91, 4.76, 29.96], [-4.96, 6.69, 7.1], [-4.96, -0.96, 8.75], [-4.96, 6.69, 10.4], [-4.96, -0.96, 13.68], [-4.96, 6.69, 15.34], [-4.96, -0.96, 17.0], [-4.96, 6.69, 20.25], [-4.96, -0.96, 21.91], [-4.96, 6.69, 23.57], [-5.0, -0.97, 26.73], [-4.96, 6.67, 28.33], [-4.85, -0.92, 30.06], [-11.58, -4.78, 7.1], [-13.24, -3.82, 8.75], [-11.58, -4.78, 10.4], [-13.24, -3.82, 13.68], [-11.58, -4.78, 15.34], [-13.24, -3.82, 17.0], [-11.58, -4.78, 20.25], [-13.24, -3.82, 21.91], [-11.58, -4.78, 23.57], [-13.19, -3.8, 26.83], [-11.61, -4.76, 28.56], [-13.36, -3.83, 30.16], [-13.24, -1.91, 7.1], [-1.65, 4.78, 8.75], [-13.24, -1.91, 10.4], [-1.66, 4.78, 13.68], [-13.24, -1.91, 15.34], [-1.66, 4.78, 17.0], [-13.24, -1.91, 20.25], [-1.66, 4.78, 21.91], [-13.24, -1.91, 23.57], [-1.59, 4.8, 26.76], [-13.26, -1.9, 28.51], [-1.73, 4.8, 30.05], [-1.65, 6.69, 7.1], [-3.31, 7.64, 8.75], [-1.65, 6.69, 10.4], [-3.31, 7.64, 13.68], [-1.66, 6.69, 15.34], [-3.31, 7.64, 17.0], [-1.66, 6.69, 20.25], [-3.31, 7.64, 21.91], [-1.66, 6.69, 23.57], [-3.28, 7.64, 26.72], [-1.66, 6.7, 28.44], [-3.38, 7.63, 30.02], [-3.41, -0.75, 43.1], [-7.07, 2.33, 43.3], [-3.77, 1.92, 43.12], [-5.33, 3.26, 41.45], [-1.86, 0.35, 41.4], [-4.96, 0.53, 41.47], [-3.45, -0.73, 39.64], [-6.89, 2.15, 39.68], [-3.8, 1.96, 39.67], [-5.32, 3.24, 37.94], [-1.85, 0.33, 37.94], [-4.96, 0.54, 37.94], [-3.45, -0.74, 36.21], [-6.9, 2.18, 36.18], [-3.8, 1.97, 36.17], [-5.33, 3.24, 34.36], [-1.88, 0.34, 34.43], [-4.98, 0.51, 34.42], [-3.48, -0.81, 32.72], [-7.12, 2.34, 32.6], [-3.74, 1.86, 32.78], [-7.38, 4.98, 43.1], [-9.39, -0.54, 43.3], [-6.09, -0.94, 43.12], [-7.65, 0.39, 41.45], [-5.83, 6.08, 41.4], [-7.28, -2.34, 41.47], [-7.42, 5.01, 39.64], [-9.21, -0.71, 39.68], [-6.12, -0.9, 39.67], [-7.63, 0.37, 37.94], [-5.82, 6.07, 37.94], [-7.27, -2.32, 37.94], [-7.42, 5.0, 36.23], [-9.21, -0.7, 36.2], [-6.12, -0.89, 36.21], [-7.65, 0.41, 34.44], [-5.91, 6.11, 34.47], [-7.3, -2.33, 34.47], [-7.51, 4.97, 32.77], [-9.32, -0.53, 32.65], [-6.21, -0.94, 32.81], [-1.09, 2.11, 43.1], [-4.75, 5.2, 43.3], [-1.45, 4.79, 43.12], [-3.02, 6.13, 41.45], [-12.78, -2.52, 41.4], [-2.64, 3.4, 41.47], [-1.13, 2.14, 39.64], [-4.57, 5.02, 39.68], [-1.49, 4.83, 39.67], [-3.0, 6.11, 37.94], [-12.78, -2.53, 37.94], [-2.64, 3.41, 37.94], [-1.13, 2.13, 36.21], [-4.6, 5.04, 36.15], [-1.5, 4.84, 36.17], [-3.0, 6.1, 34.35], [-12.77, -2.52, 34.48], [-2.62, 3.39, 34.37], [-0.96, 2.06, 32.75], [-4.84, 5.18, 32.57], [-1.36, 4.77, 32.72], [-12.02, -0.75, 43.1], [-2.44, 8.06, 43.3], [-12.38, 1.92, 43.12], [-13.94, 3.26, 41.45], [-10.46, 0.35, 41.4], [-13.57, 0.53, 41.47], [-12.05, -0.73, 39.64], [-2.26, 7.89, 39.68], [-12.41, 1.96, 39.67], [-13.92, 3.24, 37.94], [-10.46, 0.33, 37.94], [-13.56, 0.54, 37.94], [-12.06, -0.73, 36.23], [-2.29, 7.89, 36.17], [-12.42, 1.97, 36.2], [-13.91, 3.26, 34.44], [-10.48, 0.37, 34.51], [-13.55, 0.54, 34.4], [-11.94, -0.78, 32.8], [-2.35, 8.02, 32.62], [-12.36, 1.96, 32.77], [-9.7, 2.11, 43.1], [-11.7, -3.4, 43.3], [-10.06, 4.79, 43.12], [-9.97, -2.47, 41.45], [-8.15, 3.22, 41.4], [-11.25, 3.4, 41.47], [-9.74, 2.14, 39.64], [-11.52, -3.58, 39.68], [-10.09, 4.83, 39.67], [-9.95, -2.49, 37.94], [-8.14, 3.2, 37.94], [-11.25, 3.41, 37.94], [-9.73, 2.13, 36.24], [-11.53, -3.58, 36.2], [-10.1, 4.83, 36.22], [-9.95, -2.46, 34.48], [-8.2, 3.25, 34.5], [-11.25, 3.41, 34.45], [-9.73, 2.1, 32.8], [-11.57, -3.42, 32.66], [-10.14, 4.84, 32.81]], "relaxed_positions_A": [[-9.93, -1.91, 7.1], [-11.58, -0.96, 8.75], [-9.93, -1.91, 10.4], [-11.58, -0.96, 13.68], [-9.93, -1.91, 15.34], [-11.58, -0.96, 17.0], [-9.93, -1.91, 20.25], [-11.58, -0.96, 21.91], [-9.93, -1.91, 23.57], [-11.55, -0.91, 26.86], [-9.93, -1.89, 28.54], [-11.65, -0.93, 30.19], [-11.58, 0.96, 7.1], [-13.24, 1.91, 8.75], [-11.58, 0.95, 10.4], [-13.24, 1.91, 13.68], [-11.58, 0.96, 15.34], [-13.24, 1.91, 17.0], [-11.58, 0.96, 20.25], [-13.24, 1.91, 21.91], [-11.58, 0.96, 23.57], [-13.18, 1.96, 26.8], [-11.59, 1.0, 28.53], [-13.31, 1.92, 30.11], [-6.62, -1.91, 7.1], [-8.27, -0.96, 8.75], [-6.62, -1.91, 10.4], [-8.27, -0.96, 13.68], [-6.62, -1.91, 15.34], [-8.27, -0.96, 17.0], [-6.62, -1.91, 20.25], [-8.27, -0.96, 21.91], [-6.62, -1.91, 23.57], [-8.31, -0.96, 26.83], [-6.58, -1.89, 28.43], [-8.22, -0.94, 30.14], [-8.27, 0.96, 7.1], [-9.93, 1.91, 8.75], [-8.27, 0.95, 10.4], [-9.93, 1.91, 13.68], [-8.27, 0.96, 15.34], [-9.93, 1.91, 17.0], [-8.27, 0.96, 20.25], [-9.93, 1.91, 21.91], [-8.27, 0.96, 23.57], [-9.94, 1.95, 26.87], [-8.26, 0.96, 28.47], [-9.89, 1.95, 30.2], [-9.93, 3.82, 7.1], [-9.93, -3.82, 8.75], [-9.93, 3.82, 10.4], [-9.93, -3.82, 13.68], [-9.93, 3.82, 15.34], [-9.93, -3.82, 17.0], [-9.93, 3.82, 20.25], [-9.93, -3.82, 21.91], [-9.93, 3.82, 23.57], [-9.92, -3.79, 26.88], [-9.91, 3.86, 28.53], [-9.94, -3.81, 30.19], [-4.96, 0.96, 7.1], [-6.62, 1.91, 8.75], [-4.96, 0.95, 10.4], [-6.62, 1.91, 13.68], [-4.96, 0.96, 15.34], [-6.62, 1.91, 17.0], [-4.96, 0.96, 20.25], [-6.62, 1.91, 21.91], [-4.96, 0.96, 23.57], [-6.68, 1.88, 26.71], [-4.94, 0.95, 28.28], [-6.53, 1.91, 30.01], [-6.62, 3.82, 7.1], [-8.27, 4.78, 8.75], [-6.62, 3.82, 10.4], [-8.27, 4.78, 13.68], [-6.62, 3.82, 15.34], [-8.27, 4.78, 17.0], [-6.62, 3.82, 20.25], [-8.27, 4.78, 21.91], [-6.62, 3.82, 23.57], [-8.32, 4.79, 26.79], [-6.6, 3.81, 28.34], [-8.15, 4.82, 30.13], [-1.65, 0.96, 7.1], [-3.31, 1.91, 8.75], [-1.65, 0.95, 10.4], [-3.31, 1.91, 13.68], [-1.66, 0.96, 15.34], [-3.31, 1.91, 17.0], [-1.66, 0.96, 20.25], [-3.31, 1.91, 21.91], [-1.66, 0.96, 23.57], [-3.29, 1.89, 26.61], [-1.67, 0.95, 28.3], [-3.31, 1.94, 29.91], [-3.31, 3.82, 7.1], [-4.96, 4.78, 8.75], [-3.31, 3.82, 10.4], [-4.96, 4.78, 13.68], [-3.31, 3.82, 15.34], [-4.96, 4.78, 17.0], [-3.31, 3.82, 20.25], [-4.96, 4.78, 21.91], [-3.31, 3.82, 23.57], [-4.99, 4.74, 26.61], [-3.29, 3.82, 28.24], [-4.91, 4.77, 29.9], [-4.96, 6.69, 7.1], [-4.96, -0.96, 8.75], [-4.96, 6.69, 10.4], [-4.96, -0.96, 13.68], [-4.96, 6.69, 15.34], [-4.96, -0.96, 17.0], [-4.96, 6.69, 20.25], [-4.96, -0.96, 21.91], [-4.96, 6.69, 23.57], [-5.0, -0.98, 26.66], [-4.95, 6.67, 28.24], [-4.84, -0.92, 29.98], [-11.58, -4.78, 7.1], [-13.24, -3.82, 8.75], [-11.58, -4.78, 10.4], [-13.24, -3.82, 13.68], [-11.58, -4.78, 15.34], [-13.24, -3.82, 17.0], [-11.58, -4.78, 20.25], [-13.24, -3.82, 21.91], [-11.58, -4.78, 23.57], [-13.18, -3.79, 26.77], [-11.6, -4.75, 28.49], [-13.37, -3.82, 30.1], [-13.24, -1.91, 7.1], [-1.65, 4.78, 8.75], [-13.24, -1.91, 10.4], [-1.66, 4.78, 13.68], [-13.24, -1.91, 15.34], [-1.66, 4.78, 17.0], [-13.24, -1.91, 20.25], [-1.66, 4.78, 21.91], [-13.24, -1.91, 23.57], [-1.58, 4.8, 26.67], [-13.26, -1.89, 28.44], [-1.73, 4.79, 29.98], [-1.65, 6.69, 7.1], [-3.31, 7.64, 8.75], [-1.65, 6.69, 10.4], [-3.31, 7.64, 13.68], [-1.66, 6.69, 15.34], [-3.31, 7.64, 17.0], [-1.66, 6.69, 20.25], [-3.31, 7.64, 21.91], [-1.66, 6.69, 23.57], [-3.27, 7.64, 26.63], [-1.66, 6.7, 28.34], [-3.37, 7.63, 29.94], [-3.41, -0.76, 43.28], [-7.08, 2.33, 43.48], [-3.78, 1.92, 43.29], [-5.34, 3.25, 41.63], [-1.86, 0.34, 41.58], [-4.96, 0.53, 41.64], [-3.45, -0.73, 39.82], [-6.89, 2.15, 39.86], [-3.81, 1.96, 39.85], [-5.32, 3.24, 38.11], [-1.86, 0.33, 38.11], [-4.96, 0.54, 38.11], [-3.45, -0.74, 36.35], [-6.92, 2.19, 36.32], [-3.8, 1.96, 36.32], [-5.34, 3.26, 34.5], [-1.88, 0.35, 34.57], [-4.98, 0.54, 34.53], [-3.44, -0.78, 32.87], [-7.08, 2.31, 32.75], [-3.74, 1.9, 32.9], [-7.39, 4.97, 43.28], [-9.39, -0.54, 43.48], [-6.09, -0.95, 43.29], [-7.65, 0.39, 41.63], [-5.83, 6.08, 41.58], [-7.28, -2.34, 41.64], [-7.43, 5.0, 39.82], [-9.21, -0.72, 39.86], [-6.13, -0.91, 39.85], [-7.64, 0.37, 38.11], [-5.83, 6.06, 38.11], [-7.28, -2.33, 38.11], [-7.41, 4.99, 36.37], [-9.23, -0.69, 36.34], [-6.11, -0.9, 36.34], [-7.66, 0.4, 34.55], [-5.89, 6.11, 34.59], [-7.3, -2.33, 34.55], [-7.46, 4.96, 32.87], [-9.33, -0.57, 32.79], [-6.13, -0.93, 32.92], [-1.1, 2.11, 43.28], [-4.76, 5.19, 43.48], [-1.46, 4.78, 43.29], [-3.02, 6.12, 41.63], [-12.78, -2.52, 41.58], [-2.65, 3.39, 41.64], [-1.14, 2.13, 39.82], [-4.58, 5.01, 39.86], [-1.49, 4.82, 39.85], [-3.0, 6.1, 38.11], [-12.78, -2.54, 38.11], [-2.64, 3.41, 38.11], [-1.13, 2.12, 36.35], [-4.61, 5.05, 36.31], [-1.48, 4.82, 36.32], [-3.01, 6.11, 34.5], [-12.78, -2.52, 34.6], [-2.63, 3.4, 34.49], [-1.0, 2.07, 32.86], [-4.78, 5.18, 32.73], [-1.38, 4.78, 32.86], [-12.02, -0.76, 43.28], [-2.44, 8.06, 43.48], [-12.38, 1.92, 43.29], [-13.94, 3.25, 41.63], [-10.47, 0.34, 41.58], [-13.57, 0.53, 41.64], [-12.06, -0.73, 39.82], [-2.26, 7.88, 39.86], [-12.42, 1.96, 39.85], [-13.93, 3.24, 38.11], [-10.46, 0.33, 38.11], [-13.57, 0.54, 38.11], [-12.05, -0.75, 36.37], [-2.3, 7.9, 36.33], [-12.4, 1.95, 36.34], [-13.93, 3.24, 34.56], [-10.49, 0.36, 34.61], [-13.56, 0.54, 34.52], [-11.96, -0.79, 32.88], [-2.36, 8.01, 32.78], [-12.35, 1.94, 32.88], [-9.7, 2.11, 43.28], [-11.71, -3.41, 43.48], [-10.06, 4.78, 43.29], [-9.97, -2.48, 41.63], [-8.15, 3.21, 41.58], [-11.25, 3.39, 41.64], [-9.74, 2.13, 39.82], [-11.53, -3.59, 39.86], [-10.1, 4.82, 39.85], [-9.95, -2.5, 38.11], [-8.15, 3.19, 38.11], [-11.25, 3.41, 38.11], [-9.73, 2.12, 36.37], [-11.55, -3.56, 36.34], [-10.09, 4.82, 36.35], [-9.96, -2.48, 34.58], [-8.2, 3.24, 34.61], [-11.25, 3.4, 34.55], [-9.72, 2.08, 32.89], [-11.59, -3.46, 32.8], [-10.09, 4.81, 32.91]], "largest_force_eV_per_A": 0.046}, "run_times": ["structure search with the learned potential PET-MAD and D3 (261 atoms): 325 s on 16 vCPUs (AMD EPYC).", "r²SCAN+rVV10 potentials and edges of a bulk crystal in our DFT code (6 atoms): 5 s on 16 vCPUs (AMD EPYC).", "HSE06 band edges of a bulk crystal in our DFT code (6 atoms): 9 s on 16 vCPUs (AMD EPYC).", "r²SCAN+rVV10 relaxation of a slab in our DFT code, 3 runs (105 to 261 atoms): 114 to 1,535 s each on 16 vCPUs (AMD EPYC).", "r²SCAN+rVV10 single point of a slab in our DFT code (261 atoms): 664 s on 60 vCPUs (Intel Xeon).", "r²SCAN+rVV10 single point of a slab in our DFT code, 2 runs (105 to 156 atoms): 51 to 1,012 s each on 16 vCPUs (AMD EPYC, Intel Xeon)."]}